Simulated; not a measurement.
{"series": "Ti at the Σ5 (310)[001] symmetric tilt boundary of fcc metals", "what_changes": "the host", "about": "These values are gathered from the members' own records, and the series may have further members that aren't given here. A pair of members is compared in the methods that have both. The methods disagree on it if two put it in opposite orders, each by more than any stated margin, and it's otherwise too close to tell if one is within that margin. Signs are counted likewise. A percentage is null where the mean size is within the margin. Agreement between methods doesn't show that they're right.", "quantities": [{"quantity": "segregation energy, in eV: the guest's lowest form at the boundary less its lowest in the bulk, so negative where it's bound", "methods_and_checks": ["r²SCAN relaxations, from a learned potential's search, with the other methods as single points on those structures, scaled to their own lattices. They're at 0 K, with one guest in a small periodic cell. In our tests on 14 cases in metals, twice the area moved the lowest segregation energy by 0.04 eV on average (6% of the mean size, and at most 0.20 eV), and the change in the work of separation by 0.05 eV on average (5% of the mean size, and at most 0.39 eV). Harder searches on other potentials found a form over 0.05 eV lower, in the bulk or at the boundary, in none of 40 random cases, and on the faces in 1 of 40. This sort missed its lab check, of segregation energies in metals. Differences between guests' enthalpies in one metal were off by 0.43 eV, or 139% of their measured size. The median of three of our higher-energy boundaries stood for a polycrystal. Ours is the lowest site's energy at 0 K, while a measurement is made hot, and averages over many sites."], "members": [{"member": "Al", "note": "In our tests transition metals in aluminium still felt their images in cells of this size, so the values may be off by about 0.1 eV, which can be all of a weak binding.", "r²SCAN": -0.12, "PBEsol": -0.08, "RPBE": -0.09}, {"member": "Cu", "r²SCAN": -0.82, "PBEsol": -0.8, "RPBE": -0.65}, {"member": "Rh", "r²SCAN": -0.18, "PBEsol": -0.17, "RPBE": -0.16}, {"member": "Ir", "r²SCAN": -0.24, "PBEsol": -0.22, "RPBE": -0.21}], "agreement": {"margin": 0.05, "all methods": {"on_each_member's_sign": {"agree": 4, "disagree": 0}, "on_each_pair's_order": {"agree": 5, "disagree": 0, "too_close_to_tell": 1}}, "PBEsol against r²SCAN": {"on_each_member's_sign": {"agree": 4, "disagree": 0}, "on_each_pair's_order": {"agree": 5, "disagree": 0, "too_close_to_tell": 1}, "mean_difference": 0.0225, "mean_absolute_difference_as_percent_of_the_mean_size": 6.6, "mean_absolute_difference_in_changes_between_members_as_percent_of_their_mean_size": 4.2}, "RPBE against r²SCAN": {"on_each_member's_sign": {"agree": 4, "disagree": 0}, "on_each_pair's_order": {"agree": 5, "disagree": 0, "too_close_to_tell": 1}, "mean_difference": 0.0625, "mean_absolute_difference_as_percent_of_the_mean_size": 18.4, "mean_absolute_difference_in_changes_between_members_as_percent_of_their_mean_size": 20.8}}}, {"quantity": "change in the ideal work of separation, in eV for each guest, when the boundary is parted into two free faces, with the guest in its lowest form on or just under either face", "methods_and_checks": ["r²SCAN relaxations, from a learned potential's search, with the other methods as single points on those structures, scaled to their own lattices. They're at 0 K, with one guest in a small periodic cell. In our tests on 14 cases in metals, twice the area moved the lowest segregation energy by 0.04 eV on average (6% of the mean size, and at most 0.20 eV), and the change in the work of separation by 0.05 eV on average (5% of the mean size, and at most 0.39 eV). Harder searches on other potentials found a form over 0.05 eV lower, in the bulk or at the boundary, in none of 40 random cases, and on the faces in 1 of 40. This sort passed its lab check, of the sign of a guest's effect on cohesion in metals. Most of those measurements are loose, and the size of the change is unchecked."], "members": [{"member": "Al", "note": "In our tests transition metals in aluminium still felt their images in cells of this size, so the values may be off by about 0.1 eV, which can be all of a weak binding.", "r²SCAN": 0.09, "PBEsol": 0.14, "RPBE": 0.15}, {"member": "Cu", "r²SCAN": 0.62, "PBEsol": 0.6, "RPBE": 0.44}, {"member": "Rh", "r²SCAN": -0.16, "PBEsol": -0.17, "RPBE": -0.16}, {"member": "Ir", "r²SCAN": -0.06, "PBEsol": -0.06, "RPBE": -0.07}], "agreement": {"margin": 0.05, "all methods": {"on_each_member's_sign": {"agree": 4, "disagree": 0}, "on_each_pair's_order": {"agree": 6, "disagree": 0}}, "PBEsol against r²SCAN": {"on_each_member's_sign": {"agree": 4, "disagree": 0}, "on_each_pair's_order": {"agree": 6, "disagree": 0}, "mean_difference": 0.005, "mean_absolute_difference_as_percent_of_the_mean_size": 8.6, "mean_absolute_difference_in_changes_between_members_as_percent_of_their_mean_size": 8.8}, "RPBE against r²SCAN": {"on_each_member's_sign": {"agree": 4, "disagree": 0}, "on_each_pair's_order": {"agree": 6, "disagree": 0}, "mean_difference": -0.0325, "mean_absolute_difference_as_percent_of_the_mean_size": 26.9, "mean_absolute_difference_in_changes_between_members_as_percent_of_their_mean_size": 29.3}}}]}